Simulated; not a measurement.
{"material": "P-3m1 La₂O₃(01-11) on P-3m1 Ge₂Sb₂Te₅(0001)", "family": "junctions of semiconductors and insulators", "design": {"substrate": "Ge2Sb2Te5", "film": "La2O3", "fit": 1}, "method": "One abrupt interface between two stoichiometric slabs in vacuum, at 0 K, with the film strained to the substrate. Indices are on the axes of each space group's standard setting. Each crystal was relaxed beforehand in r²SCAN+rVV10 in VASP. The learned potential PET-MAD ranked its faces and endings, and with D3 chose the arrangement, and but for magnetic metals and some other magnets set the film's thinning and inner displacements and each slab's far face, which DFT holds as they are. r²SCAN+rVV10 in our DFT code (PAW, 480 eV, dipole correction) relaxed up to 6 Å on each side of the interface, and the same atoms of each slab alone, for up to three pairs of endings. The values are those of the pair with the highest work of separation less the cost of its two cuts, which is the potential's less what the bare slabs gain in DFT. Band edges are those of the unstrained bulk crystals in HSE06, plus any spin–orbit shift from r²SCAN in VASP, lined up by the atoms' potentials in each slab's middle, and followed to the interface along any field there.", "check_against_measurements": {"summary": "The valence offsets were compared with published measurements on 103 pairs, whatever face was measured, and the conduction offsets on 40, many of them derived from measured gaps. They were 0.91 and 0.93 eV off (root mean square). Half of the valence offsets were within 0.38 eV, but 19 missed by over 1 eV, and the worst by 3.9 eV. Sorted afterwards, those with a face that is said to be made neutral by a partly filled plane, or with a warning of a field, did no better than predicting no change, and those with a gap of over 6 eV were about 1.2 eV off. The work and the dipole are unchecked. About a fifth of the library was added after this comparison: most of its magnets, ordered alloys and semimetals, every crystal of over 24 atoms, and those with Pr, Nd or a noble gas.", "properties": {"valence offset": {"bar": "missed, with a mean error in a change of 0.92 eV, against a bar of 0.35 and 1.76 for predicting no change", "least_change_taken_as_resolved": "0.95 eV"}, "conduction offset": {"bar": "missed, with a mean error in a change of 0.70 eV, against a bar of 0.35 and 1.42 for predicting no change", "least_change_taken_as_resolved": "0.95 eV"}}}, "warnings": ["Spin–orbit coupling may close or invert Ge₂Sb₂Te₅'s gap, which these edges don't allow for, so they may be out by a few tenths of an eV.", "Ge₂Sb₂Te₅ is a small ordered cell, which stands for a crystal whose mixed atoms are usually disordered. Its gap and band edges may differ from a random one's by a few tenths of an eV.", "Nothing tests how far the two crystals would react in time, or whether this interface could be grown. Other faces, endings or oxygen contents can give very different values."], "substrate": {"formula": "Ge2Sb2Te5", "space_group": "P-3m1", "lattice_lengths_A": [4.243, 4.243, 17.33], "face": "(0001)", "cells_in_the_ending": 1, "outer_planes_before_relaxing": "Te, Sb at 1.7 Å", "on_the_relaxed_bare_face": "each element's outermost atom lies at a depth of 0.0 Å for Te, 1.7 Å for Sb and 5.4 Å for Ge", "hse06_gap_eV": 0.33, "r2scan_rvv10_gap_without_spin_orbit_coupling_eV": 0.37, "spin_orbit_coupling_included": true, "bare_ionisation_energy_eV": 4.66, "bare_electron_affinity_eV": 4.33}, "film": {"formula": "La2O3", "space_group": "P-3m1", "lattice_lengths_A": [3.924, 3.924, 6.077], "face": "(01-11)", "cells_in_the_ending": 1, "outer_planes_before_relaxing": "O, LaO at 0.8 Å, La at 1.2 Å, O at 1.9 Å", "on_the_relaxed_bare_face": "each element's outermost atom lies at a depth of 0.0 Å for O and 0.6 Å for La", "note": "The lattice lengths are the unstrained crystal's, and the bare levels the strained film's.", "hse06_gap_eV": 5.27, "r2scan_rvv10_gap_without_spin_orbit_coupling_eV": 4.18, "spin_orbit_coupling_included": true, "bare_ionisation_energy_eV": 5.96, "bare_electron_affinity_eV": 0.69}, "fit": "4 cells of La₂O₃(01-11) on 7 of Ge₂Sb₂Te₅(0001), with [1-213] along [1-100], in 109.2 Å² and 266 atoms; the film is strained by +2.7% and −2.7% in the plane and +0.6% along its normal", "values": {"valence_offset_eV": -1.58, "conduction_offset_eV": 3.36, "work_of_separation_J_per_m2": 0.37, "shortest_distance_across_A": 3.09, "interface_dipole_eV": -0.27, "alignment": "straddling (type I), with the lower conduction edge in Ge₂Sb₂Te₅ and the higher valence edge in Ge₂Sb₂Te₅"}, "standard_errors": {}, "definitions": {"valence_offset_eV": "The film's valence edge less the substrate's.", "conduction_offset_eV": "The film's conduction edge less the substrate's.", "work_of_separation_J_per_m2": "The energy to part the interface into two relaxed slabs, with the film still strained.", "shortest_distance_across_A": "The shortest distance between an atom of the substrate and one of the film.", "interface_dipole_eV": "How far joining raises the film's levels against the substrate's, from where a common vacuum level puts them."}, "search": ["the learned potential PET-MAD, with D3's dispersion, relaxed 32 placings, and has a work of separation of 0.50 J/m² for this one", "Ge₂Sb₂Te₅ ends, before relaxing and in one cell of its face, in Te, Sb at 1.7 Å", "La₂O₃ ends, before relaxing and in one cell of its face, in O, LaO at 0.8 Å, La at 1.2 Å, O at 1.9 Å"], "other_endings": [], "bonding": "shortest distance across 3.09 Å (O–Te, the film's atom first); contacts within 1.17 times their covalent radii and 0.7 Å of both atoms' shortest: La–Te 5.5 per nm² at 3.41–3.90 Å", "structure": {"cell_A": [[0.0, 7.35, 0.0], [-14.851, -3.675, 0.0], [0.0, 0.0, 67.2]], "symbols": "Te Sb Te Ge Te Ge Te Sb Te Te Sb Te Ge Te Ge Te Sb Te Te Sb Te Ge Te Ge Te Sb Te Te Sb Te Ge Te Ge Te Sb Te Te Sb Te Ge Te Ge Te Sb Te Te Sb Te Ge Te Ge Te Sb Te Te Sb Te Ge Te Ge Te Sb Te Te Sb Te Ge Te Ge Te Sb Te Te Sb Te Ge Te Ge Te Sb Te Te Sb Te Ge Te Ge Te Sb Te Te Sb Te Ge Te Ge Te Sb Te Te Sb Te Ge Te Ge Te Sb Te Te Sb Te Ge Te Ge Te Sb Te Te Sb Te Ge Te Ge Te Sb Te O La O La O O La O La O O La O La O O La O La O O La O La O O La O La O O La O La O O La O La O O La O La O O La O La O O La O La O O La O La O O La O La O O La O La O O La O La O O La O La O O La O La O O La O La O O La O La O O La O La O O La O La O O La O La O O La O La O O La O La O O La O La O O La O La O O La O La O O La O La O", "substrate_atoms": 126, "positions_from_the_learned_potential_A": [[-10.6, 1.23, 6.75], [-12.72, 0.0, 8.46], [-12.73, 2.45, 10.47], [-10.61, 1.22, 12.13], [-12.73, -0.0, 13.85], [-12.73, 2.45, 15.57], [-10.61, 1.22, 17.23], [-12.73, -0.0, 19.26], [-12.73, 2.45, 20.96], [-10.61, 1.22, 24.07], [-12.73, -0.0, 25.77], [-12.73, 2.45, 27.8], [-10.61, 1.22, 29.46], [-12.73, -0.0, 31.18], [-12.73, 2.45, 32.9], [-10.59, 1.2, 34.62], [-12.78, -0.0, 36.58], [-12.74, 2.5, 38.21], [-6.36, 1.23, 6.75], [-8.48, 0.0, 8.46], [-8.48, 2.45, 10.47], [-6.36, 1.22, 12.13], [-8.49, -0.0, 13.85], [-8.49, 2.45, 15.57], [-6.36, 1.22, 17.23], [-8.49, -0.0, 19.26], [-8.49, 2.45, 20.96], [-6.36, 1.22, 24.07], [-8.49, -0.0, 25.77], [-8.49, 2.45, 27.8], [-6.36, 1.22, 29.46], [-8.49, -0.0, 31.18], [-8.49, 2.45, 32.9], [-6.35, 1.23, 34.63], [-8.53, -0.06, 36.59], [-8.5, 2.49, 38.15], [-8.48, 4.9, 6.75], [-10.6, 3.68, 8.46], [-10.61, -1.22, 10.47], [-8.49, 4.9, 12.13], [-10.61, 3.67, 13.85], [-10.61, -1.22, 15.57], [-8.49, 4.9, 17.23], [-10.61, 3.67, 19.26], [-10.61, -1.22, 20.96], [-8.49, 4.9, 24.07], [-10.61, 3.67, 25.77], [-10.61, -1.22, 27.8], [-8.49, 4.9, 29.46], [-10.61, 3.67, 31.18], [-10.61, -1.22, 32.9], [-8.5, 4.91, 34.55], [-10.63, 3.73, 36.54], [-10.62, -1.25, 38.34], [-2.12, 1.23, 6.75], [-4.24, 0.0, 8.46], [-4.24, 2.45, 10.47], [-2.12, 1.22, 12.13], [-4.24, -0.0, 13.85], [-4.24, 2.45, 15.57], [-2.12, 1.22, 17.23], [-4.24, -0.0, 19.26], [-4.24, 2.45, 20.96], [-2.12, 1.22, 24.07], [-4.24, -0.0, 25.77], [-4.24, 2.45, 27.8], [-2.12, 1.22, 29.46], [-4.24, -0.0, 31.18], [-4.24, 2.45, 32.9], [-2.14, 1.25, 34.61], [-4.32, -0.07, 36.61], [-4.27, 2.44, 38.2], [-4.24, 4.9, 6.75], [-6.36, 3.68, 8.46], [-6.36, -1.22, 10.47], [-4.24, 4.9, 12.13], [-6.36, 3.67, 13.85], [-6.36, -1.22, 15.57], [-4.24, 4.9, 17.23], [-6.36, 3.67, 19.26], [-6.36, -1.22, 20.96], [-4.24, 4.9, 24.07], [-6.36, 3.67, 25.77], [-6.36, -1.22, 27.8], [-4.24, 4.9, 29.46], [-6.36, 3.67, 31.18], [-6.36, -1.22, 32.9], [-4.21, 4.9, 34.57], [-6.36, 3.65, 36.54], [-6.34, -1.25, 38.41], [-12.73, -2.45, 6.75], [-14.85, -3.67, 8.46], [-14.85, -1.22, 10.47], [-12.73, -2.45, 12.13], [0.0, 0.0, 13.85], [0.0, 2.45, 15.57], [-12.73, -2.45, 17.23], [0.0, 0.0, 19.26], [0.0, 2.45, 20.96], [-12.73, -2.45, 24.07], [0.0, 0.0, 25.77], [0.0, 2.45, 27.8], [-12.73, -2.45, 29.46], [0.0, 0.0, 31.18], [0.0, 2.45, 32.9], [-12.76, -2.44, 34.57], [-0.08, 0.03, 36.57], [-0.0, 2.41, 38.31], [-14.85, 1.23, 6.75], [-2.12, 3.68, 8.46], [-2.12, 6.13, 10.47], [0.0, 4.9, 12.13], [-2.12, 3.67, 13.85], [-2.12, 6.12, 15.57], [0.0, 4.9, 17.23], [-2.12, 3.67, 19.26], [-2.12, 6.12, 20.96], [0.0, 4.9, 24.07], [-2.12, 3.67, 25.77], [-2.12, 6.12, 27.8], [0.0, 4.9, 29.46], [-2.12, 3.67, 31.18], [-2.12, 6.12, 32.9], [-14.82, 1.22, 34.58], [-2.14, 3.64, 36.58], [-2.1, 6.15, 38.37], [-3.19, 4.67, 60.45], [-4.78, 3.1, 59.83], [-2.28, 1.54, 59.39], [-3.7, -0.64, 59.29], [-1.57, 6.04, 58.62], [-4.58, 2.65, 57.56], [-2.44, 1.94, 56.9], [-3.77, -0.36, 56.72], [-5.11, 4.71, 56.35], [-2.97, 4.05, 55.67], [-2.27, 1.49, 54.58], [-3.84, -0.11, 53.88], [-5.18, 4.95, 53.64], [-2.81, 3.58, 53.39], [-4.38, 1.98, 52.7], [-3.68, -0.61, 51.59], [-5.25, 5.14, 50.9], [-2.88, 3.77, 50.66], [-4.22, 1.47, 50.41], [-2.08, 0.8, 49.71], [-5.1, 4.64, 48.61], [-2.95, 3.96, 47.91], [-4.3, 1.67, 47.67], [-1.93, 0.29, 47.43], [-3.5, 6.05, 46.73], [-2.78, 3.5, 45.64], [-4.37, 1.92, 44.93], [-1.98, 0.56, 44.61], [-3.33, 5.62, 44.39], [-4.9, 3.98, 43.75], [-4.18, 1.5, 42.66], [-2.06, 0.85, 41.93], [-14.63, 3.25, 41.95], [-4.7, 3.6, 41.46], [-2.56, 2.95, 40.92], [-6.91, 3.75, 60.45], [-8.5, 2.18, 59.83], [-5.99, 0.62, 59.39], [-7.42, -1.56, 59.29], [-5.28, 5.12, 58.62], [-8.29, 1.73, 57.56], [-6.15, 1.02, 56.9], [-7.48, -1.28, 56.72], [-8.82, 3.79, 56.35], [-6.69, 3.13, 55.67], [-5.98, 0.57, 54.58], [-7.55, -1.03, 53.88], [-8.89, 4.03, 53.64], [-6.52, 2.66, 53.39], [-8.09, 1.06, 52.7], [-7.4, -1.53, 51.59], [-8.97, 4.22, 50.9], [-6.59, 2.85, 50.66], [-7.94, 0.56, 50.41], [-5.8, -0.12, 49.71], [-8.81, 3.72, 48.61], [-6.67, 3.04, 47.91], [-8.01, 0.75, 47.67], [-5.64, -0.63, 47.43], [-7.21, 5.13, 46.73], [-6.49, 2.58, 45.65], [-8.08, 0.99, 44.96], [-5.69, -0.34, 44.65], [-7.05, 4.7, 44.41], [-8.61, 3.05, 43.81], [-7.9, 0.56, 42.7], [-5.77, -0.06, 41.95], [-3.56, 6.04, 41.98], [-8.41, 2.65, 41.52], [-6.29, 2.02, 40.92], [-10.62, 2.83, 60.45], [-12.21, 1.26, 59.83], [-9.71, -0.3, 59.39], [-11.13, -2.48, 59.29], [-9.0, 4.21, 58.62], [-12.01, 0.81, 57.56], [-9.86, 0.11, 56.9], [-11.2, -2.2, 56.72], [-12.53, 2.87, 56.35], [-10.4, 2.21, 55.67], [-9.69, -0.35, 54.58], [-11.26, -1.94, 53.88], [-12.61, 3.11, 53.64], [-10.24, 1.74, 53.39], [-11.81, 0.14, 52.7], [-11.11, -2.45, 51.59], [-12.68, 3.3, 50.9], [-10.31, 1.93, 50.66], [-11.65, -0.36, 50.41], [-9.51, -1.04, 49.71], [-12.52, 2.8, 48.61], [-10.38, 2.12, 47.91], [-11.72, -0.17, 47.67], [-9.35, -1.54, 47.43], [-10.92, 4.21, 46.73], [-10.22, 1.66, 45.65], [-11.79, 0.06, 44.94], [-9.42, -1.27, 44.67], [-10.77, 3.78, 44.41], [-12.32, 2.13, 43.77], [-11.59, -0.38, 42.68], [-9.47, -1.01, 41.94], [-7.24, 5.08, 41.98], [-12.09, 1.72, 41.49], [-9.98, 1.07, 40.9], [-14.33, 1.91, 60.45], [-1.07, 4.02, 59.83], [-13.42, -1.22, 59.39], [-14.84, -3.4, 59.29], [-12.71, 3.29, 58.62], [-0.87, 3.57, 57.56], [-13.57, -0.81, 56.9], [-0.06, 0.56, 56.72], [-1.4, 5.63, 56.35], [-14.11, 1.29, 55.67], [-13.41, -1.27, 54.58], [-0.13, 0.81, 53.88], [-1.47, 5.87, 53.64], [-13.95, 0.82, 53.39], [-0.67, 2.9, 52.7], [-14.82, -3.37, 51.59], [-1.54, 6.06, 50.9], [-14.02, 1.01, 50.66], [-0.51, 2.39, 50.41], [-13.22, -1.96, 49.71], [-1.38, 5.56, 48.61], [-14.09, 1.2, 47.91], [-0.58, 2.59, 47.67], [-13.06, -2.46, 47.43], [-14.64, 3.29, 46.73], [-13.94, 0.73, 45.64], [-0.66, 2.83, 44.91], [-13.13, -2.2, 44.62], [-14.48, 2.85, 44.39], [-1.19, 4.88, 43.71], [-0.45, 2.39, 42.64], [-13.18, -1.94, 41.94], [-10.89, 4.15, 41.96], [-0.94, 4.49, 41.43], [-13.67, 0.16, 40.9]], "relaxed_positions_A": [[-10.6, 1.23, 6.75], [-12.72, 0.0, 8.46], [-12.73, 2.45, 10.47], [-10.61, 1.22, 12.13], [-12.73, 0.0, 13.85], [-12.73, 2.45, 15.57], [-10.61, 1.22, 17.23], [-12.73, 0.0, 19.26], [-12.73, 2.45, 20.96], [-10.61, 1.22, 24.07], [-12.73, 0.0, 25.77], [-12.73, 2.45, 27.8], [-10.61, 1.22, 29.46], [-12.73, 0.0, 31.18], [-12.73, 2.45, 32.9], [-10.6, 1.22, 34.58], [-12.77, -0.0, 36.59], [-12.75, 2.52, 38.22], [-6.36, 1.23, 6.75], [-8.48, 0.0, 8.46], [-8.48, 2.45, 10.47], [-6.36, 1.22, 12.13], [-8.49, 0.0, 13.85], [-8.49, 2.45, 15.57], [-6.36, 1.22, 17.23], [-8.49, 0.0, 19.26], [-8.49, 2.45, 20.96], [-6.36, 1.22, 24.07], [-8.49, 0.0, 25.77], [-8.49, 2.45, 27.8], [-6.36, 1.22, 29.46], [-8.49, 0.0, 31.18], [-8.49, 2.45, 32.9], [-6.36, 1.23, 34.6], [-8.53, -0.03, 36.58], [-8.49, 2.48, 38.18], [-8.48, 4.9, 6.75], [-10.6, 3.68, 8.46], [-10.61, -1.22, 10.47], [-8.49, 4.9, 12.13], [-10.61, 3.67, 13.85], [-10.61, -1.22, 15.57], [-8.49, 4.9, 17.23], [-10.61, 3.67, 19.26], [-10.61, -1.22, 20.96], [-8.49, 4.9, 24.07], [-10.61, 3.67, 25.77], [-10.61, -1.22, 27.8], [-8.49, 4.9, 29.46], [-10.61, 3.67, 31.18], [-10.61, -1.22, 32.9], [-8.48, 4.92, 34.54], [-10.62, 3.73, 36.57], [-10.61, -1.22, 38.34], [-2.12, 1.23, 6.75], [-4.24, 0.0, 8.46], [-4.24, 2.45, 10.47], [-2.12, 1.22, 12.13], [-4.24, 0.0, 13.85], [-4.24, 2.45, 15.57], [-2.12, 1.22, 17.23], [-4.24, 0.0, 19.26], [-4.24, 2.45, 20.96], [-2.12, 1.22, 24.07], [-4.24, 0.0, 25.77], [-4.24, 2.45, 27.8], [-2.12, 1.22, 29.46], [-4.24, 0.0, 31.18], [-4.24, 2.45, 32.9], [-2.14, 1.25, 34.58], [-4.31, -0.03, 36.6], [-4.25, 2.46, 38.26], [-4.24, 4.9, 6.75], [-6.36, 3.68, 8.46], [-6.36, -1.22, 10.47], [-4.24, 4.9, 12.13], [-6.36, 3.67, 13.85], [-6.36, -1.22, 15.57], [-4.24, 4.9, 17.23], [-6.36, 3.67, 19.26], [-6.36, -1.22, 20.96], [-4.24, 4.9, 24.07], [-6.36, 3.67, 25.77], [-6.36, -1.22, 27.8], [-4.24, 4.9, 29.46], [-6.36, 3.67, 31.18], [-6.36, -1.22, 32.9], [-4.22, 4.92, 34.56], [-6.35, 3.65, 36.57], [-6.36, -1.23, 38.35], [-12.73, -2.45, 6.75], [-14.85, -3.67, 8.46], [-14.85, -1.22, 10.47], [-12.73, -2.45, 12.13], [0.0, 0.0, 13.85], [0.0, 2.45, 15.57], [-12.73, -2.45, 17.23], [0.0, 0.0, 19.26], [0.0, 2.45, 20.96], [-12.73, -2.45, 24.07], [0.0, 0.0, 25.77], [0.0, 2.45, 27.8], [-12.73, -2.45, 29.46], [0.0, 0.0, 31.18], [0.0, 2.45, 32.9], [-12.75, -2.43, 34.56], [-0.07, 0.06, 36.58], [0.0, 2.46, 38.34], [-14.85, 1.23, 6.75], [-2.12, 3.68, 8.46], [-2.12, 6.13, 10.47], [0.0, 4.9, 12.13], [-2.12, 3.67, 13.85], [-2.12, 6.12, 15.57], [0.0, 4.9, 17.23], [-2.12, 3.67, 19.26], [-2.12, 6.12, 20.96], [0.0, 4.9, 24.07], [-2.12, 3.67, 25.77], [-2.12, 6.12, 27.8], [0.0, 4.9, 29.46], [-2.12, 3.67, 31.18], [-2.12, 6.12, 32.9], [-14.83, 1.23, 34.56], [-2.14, 3.64, 36.61], [-2.12, 6.17, 38.34], [-3.2, 4.73, 60.53], [-4.78, 3.17, 59.92], [-2.28, 1.6, 59.48], [-3.7, -0.57, 59.37], [-1.57, 6.11, 58.71], [-4.58, 2.72, 57.65], [-2.44, 2.01, 56.99], [-3.77, -0.29, 56.81], [-5.11, 4.78, 56.43], [-2.98, 4.12, 55.76], [-2.27, 1.56, 54.66], [-3.84, -0.04, 53.97], [-5.18, 5.02, 53.72], [-2.81, 3.64, 53.48], [-4.38, 2.05, 52.78], [-3.68, -0.54, 51.68], [-5.25, 5.21, 50.98], [-2.88, 3.84, 50.74], [-4.23, 1.54, 50.49], [-2.08, 0.87, 49.8], [-5.1, 4.71, 48.7], [-2.96, 4.03, 48.0], [-4.3, 1.74, 47.76], [-1.93, 0.36, 47.51], [-3.5, 6.12, 46.82], [-2.77, 3.52, 45.71], [-4.35, 1.94, 45.01], [-1.97, 0.58, 44.63], [-3.32, 5.64, 44.48], [-4.89, 4.01, 43.82], [-4.17, 1.52, 42.71], [-2.04, 0.84, 42.01], [-14.61, 3.26, 41.97], [-4.68, 3.58, 41.55], [-2.55, 2.92, 40.87], [-6.91, 3.82, 60.53], [-8.5, 2.25, 59.92], [-6.0, 0.69, 59.48], [-7.42, -1.49, 59.37], [-5.28, 5.19, 58.71], [-8.29, 1.8, 57.65], [-6.15, 1.09, 56.99], [-7.49, -1.21, 56.81], [-8.82, 3.86, 56.43], [-6.69, 3.2, 55.76], [-5.98, 0.64, 54.66], [-7.55, -0.96, 53.97], [-8.89, 4.1, 53.72], [-6.52, 2.73, 53.48], [-8.1, 1.13, 52.78], [-7.4, -1.46, 51.68], [-8.97, 4.29, 50.98], [-6.59, 2.92, 50.74], [-7.94, 0.62, 50.49], [-5.8, -0.05, 49.8], [-8.81, 3.79, 48.7], [-6.67, 3.11, 48.0], [-8.01, 0.82, 47.76], [-5.64, -0.56, 47.51], [-7.21, 5.2, 46.82], [-6.48, 2.6, 45.72], [-8.06, 1.02, 45.03], [-5.68, -0.33, 44.66], [-7.03, 4.72, 44.49], [-8.6, 3.08, 43.85], [-7.88, 0.58, 42.73], [-5.75, -0.07, 42.02], [-3.5, 6.02, 41.98], [-8.39, 2.63, 41.58], [-6.27, 1.99, 40.88], [-10.62, 2.9, 60.53], [-12.21, 1.33, 59.92], [-9.71, -0.23, 59.48], [-11.13, -2.41, 59.37], [-9.0, 4.28, 58.71], [-12.01, 0.88, 57.65], [-9.86, 0.17, 56.99], [-11.2, -2.13, 56.81], [-12.54, 2.94, 56.43], [-10.4, 2.28, 55.76], [-9.69, -0.28, 54.66], [-11.27, -1.87, 53.97], [-12.61, 3.18, 53.72], [-10.24, 1.81, 53.48], [-11.81, 0.21, 52.78], [-11.11, -2.38, 51.68], [-12.68, 3.37, 50.98], [-10.31, 2.0, 50.74], [-11.65, -0.29, 50.49], [-9.51, -0.97, 49.8], [-12.52, 2.87, 48.7], [-10.38, 2.19, 48.0], [-11.72, -0.1, 47.76], [-9.35, -1.48, 47.51], [-10.92, 4.28, 46.82], [-10.21, 1.67, 45.72], [-11.78, 0.1, 45.01], [-9.4, -1.26, 44.67], [-10.75, 3.79, 44.49], [-12.31, 2.15, 43.81], [-11.59, -0.36, 42.72], [-9.45, -1.02, 42.03], [-7.19, 5.07, 41.99], [-12.07, 1.69, 41.54], [-9.96, 1.04, 40.87], [-14.33, 1.98, 60.53], [-1.07, 4.09, 59.92], [-13.42, -1.15, 59.48], [-14.84, -3.33, 59.37], [-12.71, 3.36, 58.71], [-0.87, 3.64, 57.65], [-13.58, -0.74, 56.99], [-0.06, 0.63, 56.81], [-1.4, 5.7, 56.43], [-14.11, 1.36, 55.76], [-13.41, -1.2, 54.66], [-0.13, 0.88, 53.97], [-1.47, 5.94, 53.72], [-13.95, 0.89, 53.48], [-0.67, 2.97, 52.78], [-14.82, -3.3, 51.68], [-1.54, 6.13, 50.98], [-14.02, 1.08, 50.74], [-0.51, 2.46, 50.49], [-13.22, -1.89, 49.8], [-1.38, 5.63, 48.7], [-14.09, 1.27, 48.0], [-0.58, 2.66, 47.76], [-13.07, -2.39, 47.51], [-14.64, 3.36, 46.82], [-13.92, 0.76, 45.71], [-0.64, 2.86, 44.99], [-13.12, -2.19, 44.64], [-14.46, 2.87, 44.48], [-1.18, 4.92, 43.79], [-0.45, 2.42, 42.69], [-13.17, -1.95, 42.02], [-10.87, 4.14, 41.98], [-0.95, 4.48, 41.52], [-13.67, 0.14, 40.85]], "largest_force_eV_per_A": 0.018}, "run_times": ["structure search with the learned potential PET-MAD and D3 (266 atoms): 408 s on 16 vCPUs (AMD EPYC).", "r²SCAN+rVV10 potentials and edges of a bulk crystal in our DFT code, 2 runs (5 to 9 atoms): 6 to 9 s each on 16 vCPUs (AMD EPYC).", "HSE06 band edges of a bulk crystal in our DFT code, 2 runs (5 to 9 atoms): 7 to 17 s each on 16 vCPUs (AMD EPYC).", "r²SCAN+rVV10 relaxation of a slab in our DFT code, 3 runs (126 to 266 atoms): 152 to 3,181 s each on 16 vCPUs (AMD EPYC).", "r²SCAN+rVV10 single point of a slab in our DFT code (266 atoms): 829 s on 60 vCPUs (Intel Xeon).", "r²SCAN+rVV10 single point of a slab in our DFT code, 2 runs (126 to 140 atoms): 301 to 326 s each on 16 vCPUs (Intel Xeon).", "r²SCAN+rVV10 relaxation of a slab in our DFT code, with no result as it stopped with an error: 3,512 s on 16 vCPUs (AMD EPYC)."]}